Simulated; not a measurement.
{"series": "The (0001) films of WC (WC type) with both faces ending in W, with O on the upper face", "what_changes": "the thickness", "about": "These values are gathered from the members' own records, and the series may have further members that aren't given here. A pair of members is compared in the methods that have both. The methods disagree on it if two put it in opposite orders, each by more than any stated margin, and it's otherwise too close to tell if one is within that margin. Signs are counted likewise. A percentage is null where the mean size is within the margin. Agreement between methods doesn't show that they're right.", "quantities": [{"quantity": "the ballistic conductance per area along [11-20], in 1/(fΩ m²)", "methods_and_checks": ["Plane-wave DFT in VASP, for perfect, free-standing cuts through the crystal, relaxed in r²SCAN, and scaled to each other method's lattice. The cover has one atom in every 2 repeats of the bare film, or 6.8 per nm². It's perfectly ordered, so it changes the bands but scatters nothing. Its atoms lie 2.9 Å apart, in rows that are 5.1 Å apart and run at 60° to [11-20] and 30° to [1-100]. PBEsol+SOC has spin–orbit coupling. Sizes are nominal. The ballistic conductance counts the open channels at 300 K, and isn't a resistivity. It hasn't been checked against measurements."], "members": [{"member": "0.71 nm, of W6C4O", "r²SCAN": 0.427, "PBEsol": 0.493, "RPBE": 0.447, "PBEsol+SOC": 0.489}, {"member": "1.28 nm, of W10C8O", "r²SCAN": 0.361, "PBEsol": 0.385, "RPBE": 0.366, "PBEsol+SOC": 0.373}], "agreement": {"margin": 0.008, "all methods": {"on_each_member's_sign": {"agree": 2, "disagree": 0}, "on_each_pair's_order": {"agree": 1, "disagree": 0}}, "PBEsol against r²SCAN": {"on_each_member's_sign": {"agree": 2, "disagree": 0}, "on_each_pair's_order": {"agree": 1, "disagree": 0}, "mean_difference": 0.045, "mean_absolute_difference_as_percent_of_the_mean_size": 11.4, "mean_absolute_difference_in_changes_between_members_as_percent_of_their_mean_size": 63.6}, "RPBE against r²SCAN": {"on_each_member's_sign": {"agree": 2, "disagree": 0}, "on_each_pair's_order": {"agree": 1, "disagree": 0}, "mean_difference": 0.0125, "mean_absolute_difference_as_percent_of_the_mean_size": 3.2, "mean_absolute_difference_in_changes_between_members_as_percent_of_their_mean_size": 22.7}, "PBEsol+SOC against r²SCAN": {"on_each_member's_sign": {"agree": 2, "disagree": 0}, "on_each_pair's_order": {"agree": 1, "disagree": 0}, "mean_difference": 0.037, "mean_absolute_difference_as_percent_of_the_mean_size": 9.4, "mean_absolute_difference_in_changes_between_members_as_percent_of_their_mean_size": 75.8}}}, {"quantity": "the ballistic conductance per area along [1-100], in 1/(fΩ m²)", "methods_and_checks": ["Plane-wave DFT in VASP, for perfect, free-standing cuts through the crystal, relaxed in r²SCAN, and scaled to each other method's lattice. The cover has one atom in every 2 repeats of the bare film, or 6.8 per nm². It's perfectly ordered, so it changes the bands but scatters nothing. Its atoms lie 2.9 Å apart, in rows that are 5.1 Å apart and run at 60° to [11-20] and 30° to [1-100]. PBEsol+SOC has spin–orbit coupling. Sizes are nominal. The ballistic conductance counts the open channels at 300 K, and isn't a resistivity. It hasn't been checked against measurements."], "members": [{"member": "0.71 nm, of W6C4O", "r²SCAN": 0.436, "PBEsol": 0.503, "RPBE": 0.458, "PBEsol+SOC": 0.507}, {"member": "1.28 nm, of W10C8O", "r²SCAN": 0.345, "PBEsol": 0.375, "RPBE": 0.354, "PBEsol+SOC": 0.369}], "agreement": {"margin": 0.008, "all methods": {"on_each_member's_sign": {"agree": 2, "disagree": 0}, "on_each_pair's_order": {"agree": 1, "disagree": 0}}, "PBEsol against r²SCAN": {"on_each_member's_sign": {"agree": 2, "disagree": 0}, "on_each_pair's_order": {"agree": 1, "disagree": 0}, "mean_difference": 0.0485, "mean_absolute_difference_as_percent_of_the_mean_size": 12.4, "mean_absolute_difference_in_changes_between_members_as_percent_of_their_mean_size": 40.7}, "RPBE against r²SCAN": {"on_each_member's_sign": {"agree": 2, "disagree": 0}, "on_each_pair's_order": {"agree": 1, "disagree": 0}, "mean_difference": 0.0155, "mean_absolute_difference_as_percent_of_the_mean_size": 4.0, "mean_absolute_difference_in_changes_between_members_as_percent_of_their_mean_size": 14.3}, "PBEsol+SOC against r²SCAN": {"on_each_member's_sign": {"agree": 2, "disagree": 0}, "on_each_pair's_order": {"agree": 1, "disagree": 0}, "mean_difference": 0.0475, "mean_absolute_difference_as_percent_of_the_mean_size": 12.2, "mean_absolute_difference_in_changes_between_members_as_percent_of_their_mean_size": 51.6}}}, {"quantity": "the adsorption energy over half a molecule, in eV", "methods_and_checks": ["Plane-wave DFT in VASP, for perfect, free-standing cuts through the crystal, relaxed in r²SCAN, and scaled to each other method's lattice. The cover has one atom in every 2 repeats of the bare film, or 6.8 per nm². It's perfectly ordered, so it changes the bands but scatters nothing. Its atoms lie 2.9 Å apart, in rows that are 5.1 Å apart and run at 60° to [11-20] and 30° to [1-100]. PBEsol+SOC has spin–orbit coupling. Sizes are nominal. The ballistic conductance counts the open channels at 300 K, and isn't a resistivity. It hasn't been checked against measurements."], "members": [{"member": "0.71 nm, of W6C4O", "r²SCAN": -4.79, "PBEsol": -4.81, "RPBE": -4.24}, {"member": "1.28 nm, of W10C8O", "r²SCAN": -4.8, "PBEsol": -4.82, "RPBE": -4.25}], "agreement": {"margin": 0.03, "all methods": {"on_each_member's_sign": {"agree": 2, "disagree": 0}, "on_each_pair's_order": {"agree": 0, "disagree": 0, "too_close_to_tell": 1}}, "PBEsol against r²SCAN": {"on_each_member's_sign": {"agree": 2, "disagree": 0}, "on_each_pair's_order": {"agree": 0, "disagree": 0, "too_close_to_tell": 1}, "mean_difference": -0.02, "mean_absolute_difference_as_percent_of_the_mean_size": 0.4, "mean_absolute_difference_in_changes_between_members_as_percent_of_their_mean_size": null}, "RPBE against r²SCAN": {"on_each_member's_sign": {"agree": 2, "disagree": 0}, "on_each_pair's_order": {"agree": 0, "disagree": 0, "too_close_to_tell": 1}, "mean_difference": 0.55, "mean_absolute_difference_as_percent_of_the_mean_size": 11.5, "mean_absolute_difference_in_changes_between_members_as_percent_of_their_mean_size": null}}}]}